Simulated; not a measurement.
{"subject": "Segregation of In to the Σ5 (310)[001] symmetric tilt boundary of Cu (fcc)", "series": ["Guests at the Σ5 (310)[001] symmetric tilt boundary of Cu (fcc), in which the guest changes", "In at the grain boundaries of Cu (fcc), in which the boundary changes", "In at the Σ5 (310)[001] symmetric tilt boundary of fcc metals, in which the host changes"], "method": "Plane-wave PAW r²SCAN, at a cutoff of 450 eV, with no spin–orbit coupling, zero-point energy or entropy. The periodic cell has 160 sites and one guest for every 0.81 nm² of the boundary, 9.1 Å from its images. Its size is fixed, and its second boundary, whose atoms are held, is 11.6 Å away. The learned potential PET-MAD proposed forms at the boundary from 22 starts. r²SCAN relaxed 6 of those forms, mostly the likeliest to be lowest. The perfect crystal, in a cell of 108 sites, was searched likewise. The starts had the guest both on sites and in holes, and an atom that it replaces goes to the perfect crystal. A guest beside a vacancy wasn't tried, and a large one may lie lower there. Relaxations ran to 0.015 eV/Å, looser than the program's default, on 4 k-points with a Gaussian smearing of 0.25 eV. Each energy is a single point on 32 k-points, at a smearing of 0.15 eV, with a search for lower electronic states, extrapolated to no smearing. In those the program solves a few k-points and interpolates to the rest, which isn't its default, and the search's trials take a coarser mesh. The other cells' meshes are about as dense. The other methods are such single points on r²SCAN's lowest structures, scaled to their own volume of Cu: PBEsol (360 eV, lengths × 0.9964) and RPBE (360 eV, lengths × 1.0269). Neighbours are an element's atoms up to 1.25 times as far as its nearest. A segregation energy is a form's energy less that of the guest's lowest form in the perfect crystal, so a negative one means that the boundary binds it. Whether the guest would dissolve or precipitate isn't tested.", "known_errors": "In our tests on 14 cases in metals, twice the area moved the lowest segregation energy by 0.04 eV on average (6% of the mean size, and at most 0.20 eV), and the change in the work of separation by 0.05 eV on average (5% of the mean size, and at most 0.39 eV). Harder searches on other potentials found a form over 0.05 eV lower, in the bulk or at the boundary, in none of 40 random cases, and on the faces in 1 of 40.", "lab_check": "This sort missed its lab check, of segregation energies in metals. Differences between guests' enthalpies in one metal were off by 0.43 eV, or 139% of their measured size. The median of three of our higher-energy boundaries stood for a polycrystal. Ours is the lowest site's energy at 0 K, while a measurement is made hot, and averages over many sites.", "clean_boundary": {"method": "r²SCAN", "crystal": "fcc", "sigma": 5, "disorientation_deg": 36.87, "energy_J_m2": 0.972, "excess_volume_A": 0.33, "work_of_separation_J_m2": 2.82, "roomiest_hole_radius_A": 2.03, "roomiest_hole_radius_in_the_bulk_A": 1.79, "repeat_in_coincidence_cells": 1, "found_by": "A search of 1,189 trials on interatomic potentials, ranked by the learned PET-MAD, varied the grains' slide, the boundary's number of atoms and its repeat, at the crystal's composition. r²SCAN relaxed the lowest candidates, and this is the lowest of those that ended soundly, or the simplest that ties with it."}, "in_the_perfect_crystal": [{"form": "in place of Cu", "r²SCAN": {"site_without_the_guest": {"neighbours": "12 Cu at a mean 2.53 Å", "Voronoi_volume_A3": 11.4}, "guest_to_neighbours_A": {"Cu": [2.61, 2.62, 2.62, 2.62, 2.62, 2.62, 2.62, 2.62, 2.62, 2.62, 2.62, 2.62]}, "guest_Voronoi_volume_A3": 12.6, "largest_move_of_the_host_A": 0.09, "guest_Bader_charge_e": 0.42}}], "at_the_boundary": [{"form": "in place of Cu, on the plane (the roomiest site)", "such_places_per_nm2": 4.95, "r²SCAN": {"site_without_the_guest": {"neighbours": "14 Cu at a mean 2.75 Å", "Voronoi_volume_A3": 14.1}, "guest_to_neighbours_A": {"Cu": [2.69, 2.69, 2.7, 2.7, 2.7, 2.71, 2.87, 2.87, 2.87, 2.87, 2.9, 2.9, 2.9, 2.9]}, "guest_Voronoi_volume_A3": 15.2, "largest_move_of_the_host_A": 0.1, "guest_Bader_charge_e": 0.53, "segregation_energy_eV": -1.05}}, {"form": "in place of Cu, 1.6 Å from the plane", "such_places_per_nm2": 9.89, "r²SCAN": {"site_without_the_guest": {"neighbours": "11 Cu at a mean 2.54 Å", "Voronoi_volume_A3": 12.2}, "guest_to_neighbours_A": {"Cu": [2.52, 2.52, 2.62, 2.62, 2.67, 2.67, 2.67, 2.71, 2.71, 2.75, 2.9, 2.94]}, "guest_Voronoi_volume_A3": 14.0, "largest_move_of_the_host_A": 0.21, "guest_Bader_charge_e": 0.47, "segregation_energy_eV": -0.37}}, {"form": "in place of Cu, 1.1 Å from the plane", "such_places_per_nm2": 9.89, "r²SCAN": {"site_without_the_guest": {"neighbours": "10 Cu at a mean 2.49 Å", "Voronoi_volume_A3": 11.9}, "guest_to_neighbours_A": {"Cu": [2.41, 2.55, 2.58, 2.58, 2.64, 2.66, 2.68, 2.68, 2.75, 2.75]}, "guest_Voronoi_volume_A3": 14.1, "largest_move_of_the_host_A": 0.26, "guest_Bader_charge_e": 0.38, "segregation_energy_eV": -0.31}}, {"form": "in place of Cu, 2.1 Å from the plane", "such_places_per_nm2": 9.89, "r²SCAN": {"site_without_the_guest": {"neighbours": "12 Cu at a mean 2.56 Å", "Voronoi_volume_A3": 11.8}, "guest_to_neighbours_A": {"Cu": [2.51, 2.54, 2.62, 2.62, 2.65, 2.65, 2.69, 2.69, 2.73, 2.73, 2.88, 2.88]}, "guest_Voronoi_volume_A3": 13.6, "largest_move_of_the_host_A": 0.23, "guest_Bader_charge_e": 0.41, "segregation_energy_eV": -0.29}}, {"form": "in place of Cu, on the plane (the tightest site)", "such_places_per_nm2": 4.95, "r²SCAN": {"site_without_the_guest": {"neighbours": "10 Cu at a mean 2.47 Å", "Voronoi_volume_A3": 11.4}, "guest_to_neighbours_A": {"Cu": [2.53, 2.53, 2.58, 2.58, 2.58, 2.58, 2.68, 2.68, 2.72, 2.72]}, "guest_Voronoi_volume_A3": 13.6, "largest_move_of_the_host_A": 0.25, "guest_Bader_charge_e": 0.32, "segregation_energy_eV": -0.25}}, {"form": "on a site of Cu, whose atom it has pushed into a hole, 1.6 Å from the plane", "such_places_per_nm2": 9.89, "r²SCAN": {"site_without_the_guest": {"neighbours": "11 Cu at a mean 2.54 Å", "Voronoi_volume_A3": 12.2}, "guest_off_that_site_A": 0.48, "guest_to_neighbours_A": {"Cu": [2.59, 2.63, 2.66, 2.7, 2.73, 2.75, 2.76, 2.81, 2.84, 2.84, 2.99, 3.04, 3.07]}, "guest_Voronoi_volume_A3": 15.1, "largest_move_of_the_host_but_for_the_pushed_atom_A": 1.41, "guest_Bader_charge_e": 0.51, "segregation_energy_eV": -0.16}}], "lowest_form": {"segregation_energy_eV": {"r²SCAN": -1.05, "PBEsol": -1.07, "RPBE": -0.89}, "agreement": "The methods agree on the sign. In r²SCAN, PBEsol and RPBE the boundary binds the guest. They span 0.18 eV, or 17% of the largest."}, "cohesion": {"method": "The cell is parted at the weakest cut that was found for the clean boundary (others may be as weak) by 13 Å of vacuum, with a dipole correction, and relaxed. The change in the work of separation is the guest's energy on the faces less that in its lowest form at the boundary (Rice and Wang's measure), so a positive one strengthens it and a negative one embrittles it. This is ideal brittle parting, with no plasticity, and it matters only as far as the guest gathers there. r²SCAN relaxed 3 of the potential's forms on the faces.", "lab_check": "This sort passed its lab check, of the sign of a guest's effect on cohesion in metals. Most of those measurements are loose, and the size of the change is unchecked.", "with_the_guest_in_its_lowest_form_on_or_just_under_either_face": {"form": "in place of Cu, 0.4 Å beyond the outermost plane of a face", "r²SCAN": {"site_without_the_guest": {"neighbours": "6 Cu at a mean 2.46 Å"}, "guest_off_that_site_A": 0.44, "guest_to_neighbours_A": {"Cu": [2.68, 2.68, 2.71, 2.71, 2.71, 2.82]}, "largest_move_of_the_host_A": 0.09, "guest_Bader_charge_e": 0.31, "change_in_work_function_eV": -0.04, "segregation_energy_eV": -1.33}, "change_in_work_of_separation_eV_per_guest": {"r²SCAN": -0.28, "PBEsol": -0.25, "RPBE": -0.21}, "at_this_coverage": {"r²SCAN": {"J_m2": -0.06, "percent_of_the_clean_work": -2.0}}, "agreement": "The methods agree on the sign. In r²SCAN, PBEsol and RPBE it lowers the work of separation of the boundary. They span 0.07 eV, or 25% of the largest."}, "with_the_guest_left_where_that_cut_finds_it": {"form": "in place of Cu, in the outermost plane of a face", "r²SCAN": {"site_without_the_guest": {"neighbours": "8 Cu at a mean 2.49 Å"}, "guest_off_that_site_A": 0.56, "guest_to_neighbours_A": {"Cu": [2.64, 2.64, 2.64, 2.64, 2.87, 2.87, 2.89, 2.89]}, "largest_move_of_the_host_A": 0.1, "guest_Bader_charge_e": 0.33, "change_in_work_function_eV": -0.03, "segregation_energy_eV": -1.19}, "change_in_work_of_separation_eV_per_guest": {"r²SCAN": -0.14, "PBEsol": -0.11, "RPBE": -0.08}, "at_this_coverage": {"r²SCAN": {"J_m2": -0.03, "percent_of_the_clean_work": -1.0}}, "agreement": "The methods agree on the sign. In r²SCAN, PBEsol and RPBE it lowers the work of this parting, which isn't the easiest. They span 0.06 eV, or 43% of the largest."}}, "structure": {"about": "The lowest form at the boundary, relaxed in r²SCAN, in Å, from the guest outwards. The boundary is normal to z.", "cell": [[7.151, 5.654, 0.0], [-7.151, 5.654, 0.0], [0.0, 0.0, 23.268]], "atoms": "In 0.00 0.00 0.00; Cu -1.83 -1.96 0.00; Cu 1.84 -1.96 0.00; Cu -1.86 1.58 1.17; Cu 1.86 1.58 -1.17; Cu -1.86 1.58 -1.17; Cu 1.86 1.58 1.17; Cu 1.81 -0.70 2.12; Cu -1.81 -0.70 2.12; Cu -1.81 -0.70 -2.12; Cu 1.81 -0.70 -2.12; Cu 0.00 0.99 -2.73; Cu 0.00 0.99 2.73; Cu 0.00 -2.44 1.57; Cu 0.00 -2.45 -1.57; Cu 3.56 -0.06 0.00; Cu -3.56 -0.06 0.00; Cu 0.00 3.26 1.56; Cu 0.00 3.26 -1.56; Cu 0.00 -1.27 3.83; Cu 0.00 -1.28 -3.83; Cu -1.81 3.79 0.00; Cu 1.81 3.79 0.00; Cu -3.57 -2.39 1.61; Cu -3.57 -2.39 -1.61; Cu 3.57 -2.39 -1.61; Cu 3.57 -2.39 1.61; Cu -3.59 0.96 2.75; Cu 3.59 0.96 -2.75; Cu -3.59 0.96 -2.75; Cu 3.59 0.96 2.75; Cu 1.79 2.70 -3.32; Cu -1.79 2.70 -3.32; Cu -1.79 2.70 3.32; Cu 1.79 2.70 3.32; Cu -1.81 -4.16 1.15; Cu -1.81 -4.16 -1.15; Cu 1.81 -4.16 -1.15; Cu 1.81 -4.16 1.15; Cu 1.78 0.41 4.41; Cu 1.78 0.41 -4.41; Cu -1.78 0.41 4.41; Cu -1.79 0.41 -4.41; Cu 1.78 -2.96 -3.30; Cu -1.78 -2.96 3.30; Cu 1.78 -2.96 3.30; Cu -1.78 -2.96 -3.30; Cu 3.57 -1.28 3.86; Cu -3.57 -1.28 3.86; Cu 3.57 -1.28 -3.86; Cu -3.58 -1.28 -3.86; Cu 0.00 2.11 -5.00; Cu 0.00 2.11 5.00; Cu 0.00 -4.71 2.71; Cu 0.00 -4.71 -2.71; Cu 0.00 5.60 0.00; Cu 5.36 -0.71 -2.13; Cu 5.36 -0.71 2.12; Cu -5.36 -0.71 -2.13; Cu -5.36 -0.71 2.13; Cu 0.00 4.37 -3.85; Cu 0.00 4.37 3.84; Cu 0.00 -0.16 6.10; Cu 0.00 -0.16 -6.10; Cu 0.00 -3.54 4.98; Cu 0.00 -3.54 -4.98; Cu 1.78 -1.84 -5.55; Cu 1.78 -1.84 5.55; Cu -1.78 -1.84 -5.55; Cu -1.78 -1.84 5.55; Cu 3.58 2.11 -4.99; Cu 3.58 2.11 4.99; Cu -3.58 2.11 4.99; Cu -3.58 2.11 -4.99; Cu 5.37 0.41 -4.41; Cu -5.37 0.41 4.41; Cu 5.37 0.41 4.41; Cu -5.37 0.41 -4.41; Cu 1.79 3.81 -5.56; Cu -1.79 3.81 -5.56; Cu 1.79 3.81 5.56; Cu -1.79 3.81 5.56; Cu 3.57 -0.15 6.11; Cu 3.57 -0.15 -6.11; Cu -3.58 -0.15 6.11; Cu 1.79 1.55 -6.67; Cu 1.79 1.55 6.67; Cu -1.79 1.55 -6.67; Cu -1.79 1.55 6.67; Cu -3.58 -0.15 -6.11; Cu 0.00 -2.41 -7.25; Cu 0.00 -2.41 7.25; Cu 0.00 3.24 -7.26; Cu 0.00 3.24 7.26; Cu 1.78 -4.11 -6.67; Cu 1.78 -4.11 6.67; Cu -1.79 -4.11 -6.67; Cu -1.79 -4.11 6.67; Cu 1.78 -0.72 -7.81; Cu 1.78 -0.72 7.81; Cu -1.79 -0.72 -7.81; Cu -1.79 -0.72 7.81; Cu 0.00 5.50 -6.11; Cu 0.00 5.50 6.11; Cu 0.00 0.96 8.35; Cu 0.00 0.96 -8.35; Cu 3.57 -2.41 -7.25; Cu 3.57 -2.41 7.25; Cu -3.58 -2.41 -7.25; Cu -3.58 -2.41 7.25; Cu 3.57 0.96 -8.35; Cu 3.57 0.96 8.35; Cu -3.58 0.96 -8.35; Cu -3.58 0.96 8.35; Cu 1.78 2.70 -8.93; Cu 5.36 -0.72 -7.81; Cu 5.36 -0.72 7.82; Cu 1.78 2.70 8.94; Cu -1.79 2.70 -8.93; Cu -1.79 2.70 8.94; Cu -5.37 -0.72 -7.81; Cu -5.37 -0.72 7.82; Cu 1.78 -2.95 -8.93; Cu 1.78 -2.95 8.94; Cu -1.79 -2.95 -8.93; Cu 0.00 -4.70 -8.35; Cu 0.00 -4.70 8.35; Cu -1.79 -2.95 8.94; Cu 0.00 -1.29 -9.54; Cu 0.00 -1.29 9.54; Cu 1.78 0.41 -10.07; Cu 1.78 0.41 10.07; Cu -1.79 0.41 -10.07; Cu -1.79 0.41 10.07; Cu 3.57 -1.29 -9.54; Cu 3.57 -1.29 9.54; Cu -3.58 -1.29 -9.54; Cu -3.58 -1.29 9.54; Cu 0.00 4.36 -9.54; Cu 0.00 4.36 9.54; Cu -0.01 2.13 -10.49; Cu -0.01 2.13 10.49; Cu 0.00 -3.52 -10.49; Cu 0.00 -3.52 10.49; Cu 3.57 2.13 -10.49; Cu 3.57 2.13 10.49; Cu -3.58 2.13 -10.49; Cu -3.58 2.13 10.49; Cu 5.36 0.41 -10.07; Cu 5.36 0.41 10.07; Cu -5.37 0.41 -10.07; Cu -5.37 0.41 10.07; Cu -0.01 -0.10 -11.63; Cu 1.78 -1.94 -11.63; Cu -1.79 -1.94 -11.63; Cu 3.57 -0.10 -11.63; Cu -3.58 -0.10 -11.63; Cu 1.78 3.72 -11.63; Cu -1.79 3.72 -11.63; Cu 0.00 5.55 -11.63"}, "run_times": ["relaxations with the learned potential PET-MAD, which propose the guest's sites, 3 runs (108 to 160 atoms): 160 to 314 s each on 16 vCPUs (AMD EPYC).", "r²SCAN relaxation, 13 runs (108 to 161 atoms): 95 to 710 s each on 8 vCPUs (AMD EPYC, Intel Xeon).", "r²SCAN single point, with a search for lower electronic states, in the DFT code, 11 runs (108 to 161 atoms): 354 to 3,203 s each on 16 vCPUs (AMD EPYC, AMD EPYC 9755, Intel Xeon).", "PBEsol stresses of the perfect crystal, for its lattice, in the DFT code (1 atoms): 4 s on 16 vCPUs (AMD EPYC).", "PBEsol single point, with a search for lower electronic states, in the DFT code, 2 runs (108 atoms): 319 to 676 s each on 8 vCPUs (AMD EPYC, Intel Xeon).", "RPBE stresses of the perfect crystal, for its lattice, in the DFT code (1 atoms): 5 s on 16 vCPUs (AMD EPYC).", "RPBE single point, with a search for lower electronic states, in the DFT code, 2 runs (108 atoms): 466 to 721 s each on 8 vCPUs (AMD EPYC, Intel Xeon).", "r²SCAN single point, with a search for lower electronic states, in the DFT code, 2 runs (160 atoms): 67 to 87 s each on one H200.", "PBEsol single point, with a search for lower electronic states, in the DFT code, 2 runs (160 atoms): 911 to 970 s each on 16 vCPUs (AMD EPYC, Intel Xeon Platinum 8488C).", "PBEsol single point, with a search for lower electronic states, in the DFT code, 3 runs (160 atoms): 26 to 34 s each on one H100.", "RPBE single point, with a search for lower electronic states, in the DFT code, 2 runs (160 atoms): 917 to 994 s each on 16 vCPUs (AMD EPYC, Intel Xeon).", "RPBE single point, with a search for lower electronic states, in the DFT code (160 atoms): 26 s on one H200.", "r²SCAN relaxation, 5 runs (160 to 161 atoms): 147 to 378 s each on 16 vCPUs (AMD EPYC, Intel Xeon).", "RPBE single point, with a search for lower electronic states, in the DFT code, 2 runs (160 atoms): 43 to 44 s each on one H100."]}